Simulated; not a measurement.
{"property": "binding of a point defect to a dislocation", "host": "Ta", "host_structure": "bcc", "dislocation": "1/2⟨111⟩ 71° mixed dislocation", "burgers_vector": "1/2⟨111⟩, 2.84 Å long", "line": "⟨111⟩", "glide_plane": "{110}", "defect": "In in place of Ta", "series": ["Substitutes for Ta, and its vacancy, at the 1/2⟨111⟩ 71° mixed dislocation in Ta, by defect", "In in place of Ta at the dislocations of Ta, by dislocation", "Substitutional In at the 1/2⟨111⟩ 71° mixed dislocation in bcc elements, by host"], "definition": "The defect's energy in the perfect crystal less that at its best place found at the core, each over the same cell without it, so that a positive value means attraction. The defect is defined by the atoms added and removed, and may take any shape.", "cell": "A periodic cell of 414 atoms, 8.5 Å long along the line, has two straight dislocations of opposite sign. Each lies 19 Å from the nearest other, and the cell was strained to cancel its mean normal stresses across the line, which leaves shear stresses of up to 0.2 GPa. One dislocation takes the defect.", "method": "Plane-wave PAW DFT in our DFT code, at 0 K, with no vibrations or spin–orbit coupling. Every run has a cutoff of 330 eV (the middle of its fade, and below the program's default for many elements), with our DFT code's larger frozen core for Ta, and Gaussian smearing of 0.25 eV. PBEsol relaxed the structures, at its own lattice. The values in r²SCAN and RPBE are single points on those, scaled to each one's own volume. Each supercell's energy follows our DFT code's search for lower electronic states, magnetic ones included. The reference is a perfect supercell of 216 atoms with the same length along the line. Forces are under 0.02 eV/Å, with the atoms over 11 Å across the line from the defect held, on a 1×1×2 k-mesh that is shifted by a quarter step. Half-shifted meshes of 2×2×7 and 3×3×7 in the two cells, run from the same moments with no new search, change PBEsol's binding by -0.02 eV, which is added to each method's value. They also decide between places within 0.08 eV.", "search": "At the core the learned potential PET-MAD made 33 relaxations, from unlike sites and from random leaps. DFT relaxed 5 structures: the lowest of those and some sites picked for their strain or bonding. The perfect crystal was searched likewise, with 1 in DFT.", "known_errors": "This kind of calculation narrowly missed its check against measurements. r²SCAN gave 9 of 13 bindings within a factor of 1.5 (median error 18%), while H in Al, N in Fe, O in Ta and Ag in Al were 36 to 70% too weak. Differences between like cases had 13 of 16 signs right, but a median error of 53%, where 50% was allowed. That covers only the hosts Al, Fe, Ni, Cu, Ag, Ta and W. In a test with embedded-atom potentials, this cell bound a vacancy 14% more strongly in W and 15% more strongly in Fe than a cell over twice as wide. In 5 DFT repeats, a line at least half as long again changed the binding by 0.015 eV (3%) on average. In 11 random cases, a search twice as wide and from another seed changed none by over 0.03 eV (3%). On nine bindings in Al, Cu, Mo and W, eight of them in smaller cells, r²SCAN in VASP differed by 0.012 eV (2%) on average, and by at most 0.035 eV (9%). On 27 in Al, Nb and Ta it differed by 0.029 eV (4%) on average, and most for Fe, whose moments differed too: by 0.12 eV (14%) in Ta, and by 0.23 eV in Nb, where our DFT code found no binding. In 58 tests of r²SCAN, PBEsol and RPBE on small cells, these settings gave forces within 0.5% of those at 600 eV with the default cores.", "binding_energy_eV": {"PBEsol": 0.11, "r²SCAN": 0.07}, "by_place": {"about": "PBEsol's binding at each unlike place that it relaxed, on the relaxations' mesh, plus the finer meshes' change of the best place's binding. So the other rows can be 0.1 eV off.", "columns": ["x from the core's middle (Å)", "y", "the clean site's volume (% over the crystal's)", "nearest atoms", "binding (eV)"], "rows": [[-1.5, 1.9, 9.8, "13 Ta at 2.89–3.50 Å", 0.11], [-4.4, 2.0, 4.0, "13 Ta at 2.87–3.47 Å", 0.03], [-2.6, -12.3, -0.2, "14 Ta at 2.89–3.30 Å", -0.02, "between the dislocations"], [1.2, -0.7, -4.3, "12 Ta at 2.69–3.29 Å", -0.08], [-1.2, -0.7, -4.4, "12 Ta at 2.69–3.28 Å", -0.09]]}, "structures_in_PBEsol": {"about": "Of the main states. Atoms are given in Å from the guest, with z along the line, and at the core y normal to {110}. The crystal's nearest neighbours are 2.84 Å apart. A Löwdin charge depends on its basis, and suits only a comparison of the two places.", "clean_core": {"atoms_unlike_the_crystal's_by_common_neighbour_analysis_in_2.84_ang_of_line": {"other": 4}}, "at_the_core": {"ang_from_the_core's_middle": 2.4, "side": "away from the extra half-plane (stretched)", "clean_site's_Voronoi_volume_percent_over_the_crystal's": 9.8, "nearest_atoms": "13 Ta at 2.89–3.50 Å", "ang_off_its_site": 0.1, "host_atoms_that_moved_over_0.3_bonds": 0, "Lowdin_charge_e": -0.76, "moment_added_to_the_cell_muB": 0.0, "atoms": ["In 0.00 0.00 0.00", "Ta 1.53 2.27 -0.91", "Ta 0.01 -0.06 2.89", "Ta -1.41 2.33 0.97", "Ta 0.24 -2.53 -1.40", "Ta -0.07 -0.06 -2.92", "Ta 0.26 -2.56 1.47", "Ta -3.00 0.06 -1.11", "Ta -1.35 2.25 -1.90", "Ta -2.19 -2.36 0.54", "Ta 1.48 2.20 1.97", "Ta 3.12 -0.05 1.19", "Ta -2.98 0.08 1.76", "Ta 3.08 -0.05 -1.68", "Ta 2.64 -2.54 -0.35", "Ta -2.19 -2.41 -2.30"]}, "in_the_perfect_crystal": {"nearest_atoms": "14 Ta at 2.89–3.29 Å", "ang_off_its_site": 0.0, "host_atoms_that_moved_over_0.3_bonds": 0, "Lowdin_charge_e": -0.74, "moment_added_to_the_cell_muB": 0.0, "atoms": ["In 0.00 0.00 0.00", "Ta 0.00 0.00 2.89", "Ta 0.00 0.00 -2.89", "Ta -1.38 2.39 0.98", "Ta 1.38 -2.39 -0.98", "Ta 2.76 0.00 0.98", "Ta -2.76 0.00 -0.98", "Ta 1.39 2.39 -0.99", "Ta -1.39 -2.39 0.99", "Ta -1.34 -2.32 -1.89", "Ta 1.34 2.33 1.89", "Ta 1.34 -2.33 1.89", "Ta -1.34 2.33 -1.89", "Ta -2.69 0.00 1.90", "Ta 2.69 0.00 -1.90"]}}, "run_times": ["PBEsol relaxation of the host alone in the dipole's cell, with a search for lower electronic states, in our DFT code (414 atoms): 94 s on one H200.", "a search of a defect's sites and shapes, with the learned potential PET-MAD, 2 runs (216 to 414 atoms): 101 to 141 s each on 16 vCPUs (AMD EPYC).", "PBEsol relaxation of the defect in the dipole's cell, with a search for lower electronic states, in our DFT code, 5 runs (414 atoms): 86 to 94 s each on one H100.", "PBEsol single point of the host alone in the dipole's cell, on a finer mesh, in our DFT code (414 atoms): 33 s on one H200.", "PBEsol single point of the defect in the dipole's cell, on a finer mesh, in our DFT code, 2 runs (414 atoms): 28 to 32 s each on one H100.", "r²SCAN single point of the defect in the dipole's cell, with a search for lower electronic states, in our DFT code (414 atoms): 125 s on one H100.", "r²SCAN single point of the host alone in the dipole's cell, with a search for lower electronic states, in our DFT code (414 atoms): 128 s on one H100.", "RPBE single point of the defect in the dipole's cell, with a search for lower electronic states, in our DFT code (414 atoms): 68 s on one H100.", "RPBE single point of the host alone in the dipole's cell, with a search for lower electronic states, in our DFT code (414 atoms): 69 s on one H200.", "PBEsol relaxation of the host alone in the perfect supercell, with a search for lower electronic states, in our DFT code (216 atoms): 680 s on 16 vCPUs (AMD EPYC).", "PBEsol relaxation of the defect in the perfect supercell, with a search for lower electronic states, in our DFT code (216 atoms): 28 s on one H100.", "PBEsol single point of the host alone in the perfect supercell, on a finer mesh, in our DFT code (216 atoms): 20 s on one H200.", "PBEsol single point of the defect in the perfect supercell, on a finer mesh, in our DFT code (216 atoms): 20 s on one H100.", "r²SCAN single point of the defect in the perfect supercell, with a search for lower electronic states, in our DFT code (216 atoms): 42 s on one H100.", "r²SCAN single point of the host alone in the perfect supercell, with a search for lower electronic states, in our DFT code (216 atoms): 1,587 s on 16 vCPUs (AMD EPYC).", "RPBE single point of the defect in the perfect supercell, with a search for lower electronic states, in our DFT code (216 atoms): 25 s on one H100.", "RPBE single point of the host alone in the perfect supercell, with a search for lower electronic states, in our DFT code (216 atoms): 688 s on 16 vCPUs (AMD EPYC)."]}